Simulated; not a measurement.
{"material": "Pm-3m NbIr₃(110) on R-3c LaAlO₃(10-14)", "family": "metals on semiconductors and insulators", "design": {"substrate": "LaAlO3", "film": "NbIr3", "fit": 1}, "method": "One abrupt interface between two stoichiometric slabs in vacuum, at 0 K, with the film strained to the substrate. Indices are on the axes of each space group's standard setting. Each crystal was relaxed beforehand in r²SCAN+rVV10 in VASP. The learned potential PET-MAD ranked its faces and endings, and with D3 chose the arrangement, and but for magnetic metals and some other magnets set the film's thinning and inner displacements and each slab's far face, which DFT holds as they are. r²SCAN+rVV10 in our DFT code (PAW, 480 eV, dipole correction) relaxed up to 6 Å on each side of the interface, and the same atoms of each slab alone, for up to three pairs of endings. The values are those of the pair with the highest work of separation less the cost of its two cuts, which is the potential's less what the bare slabs gain in DFT. Band edges are those of the unstrained bulk crystals in HSE06, plus any spin–orbit shift from r²SCAN in VASP, lined up by the atoms' potentials in each slab's middle, and followed to the interface along any field there.", "check_against_measurements": {"summary": "The barriers were compared with published measurements on 249 pairs, whatever face was measured and with a pair's two barriers related by its measured gap, and were 0.45 eV off for electrons and 0.53 for holes (root mean square), with the largest misses on wide gaps. Their differences between two substrates under one metal beat predicting none, though for electrons only narrowly without the gaps of over 5 eV, but those between two metals on one substrate didn't: they were 0.44 eV off against 0.38, though 70% of those measured at 0.2 eV or more had the right sign. The works were compared with those of 62 pairs, mostly from liquid drops on ceramics or glass and then raised by 28% (the median by which the solid metals' calculated surface energies exceed their liquids' measured surface tensions), and were 0.76 J/m² too high on average, most of all on nitrides, SiC and diamond, and their differences were worse than predicting none (1.04 against 0.54 J/m²). The dipole is unchecked. Where two metals' barriers were calculated to differ by 0.65 eV or more, the measured difference was typically a third of that, so a ranking of metals is the calculation's, and may not hold in real contacts. The 25 electron barriers that were calculated at 0.6 eV or less, with 1.5 eV or more for holes, were 0.5 eV too low on average. About a fifth of the library was added after this comparison: most of its magnets, ordered alloys and semimetals, every crystal of over 24 atoms, and those with Pr, Nd or a noble gas. Eleven electron barriers with those metals, seven of them Cr's, were then 0.77 eV off, or 0.43 without Cr on BN, which was 2.2 eV too low. Three more were stopped unfinished.", "properties": {"electron barrier": {"bar": "missed, with an error in a change of substrate of 0.63 eV, against a bar of 0.40 and 1.31 for predicting no change", "least_change_taken_as_resolved": "0.65 eV"}, "hole barrier": {"bar": "missed, with an error in a change of substrate of 0.80 eV, against a bar of 0.40 and 1.71 for predicting no change", "least_change_taken_as_resolved": "0.8 eV"}}, "failed": {"a barrier's change between two metals on one substrate": "an error of 0.44 eV, against a bar of 0.40 and 0.38 for predicting no change", "work of separation": "an error in a change of 1.04 J/m², against a bar of 0.45 and 0.54 for predicting no change"}}, "known_limit": "Against measurements of liquid metals on crystals with a gap, this method's works of separation did worse than predicting no change. They are those of ideal, clean faces, and can be many times the measured ones, above all on diamond, SiC and nitrides.", "warnings": ["Nothing tests how far the two crystals would react in time, or whether this interface could be grown. Other faces, endings or oxygen contents can give very different values."], "caution": "Some of these results are doubtful; see the notes after them.", "substrate": {"formula": "LaAlO3", "space_group": "R-3c", "lattice_lengths_A": [5.35, 5.35, 13.066], "face": "(10-14)", "cells_in_the_ending": 1, "outer_planes_before_relaxing": "O₂, La₂Al₂O₂ at 1.4 Å, O₄ at 2.7 Å (the cut goes through a plane of O₄, and leaves it partly filled, with O₂)", "on_the_relaxed_bare_face": "each element's outermost atom lies at a depth of 0.0 Å for O, 0.9 Å for La and 1.1 Å for Al", "hse06_gap_eV": 5.24, "r2scan_rvv10_gap_without_spin_orbit_coupling_eV": 4.34, "spin_orbit_coupling_included": true, "bare_ionisation_energy_eV": 7.46, "bare_electron_affinity_eV": 2.21}, "film": {"formula": "NbIr3", "space_group": "Pm-3m", "lattice_lengths_A": [3.888, 3.888, 3.888], "face": "(110)", "cells_in_the_ending": 1, "outer_planes_before_relaxing": "NbIr, Ir₂ at 1.4 Å, NbIr at 2.7 Å", "on_the_relaxed_bare_face": "each element's outermost atom lies at a depth of 0.0 Å for Ir and 0.0 Å for Nb", "note": "The lattice lengths are the unstrained crystal's, and the bare levels the strained film's.", "bare_work_function_eV": 3.92}, "fit": "2 cells of NbIr₃(110) on 1 of LaAlO₃(10-14), with [1-10] along [1-210], in 40.4 Å² and 110 atoms; the film is strained by −2.7% and −2.8% in the plane and +1.8% along its normal", "values": {"electron_barrier_eV": 1.66, "hole_barrier_eV": 3.58, "work_of_separation_J_per_m2": 2.51, "shortest_distance_across_A": 1.95, "interface_dipole_eV": 0.05}, "standard_errors": {}, "definitions": {"electron_barrier_eV": "The substrate's conduction edge less the Fermi level.", "hole_barrier_eV": "The Fermi level less the substrate's valence edge.", "work_of_separation_J_per_m2": "The energy to part the interface into two relaxed slabs, with the film still strained.", "shortest_distance_across_A": "The shortest distance between an atom of the substrate and one of the film.", "interface_dipole_eV": "How far joining raises the film's levels against the substrate's, from where a common vacuum level puts them."}, "search": ["the learned potential PET-MAD, with D3's dispersion, relaxed 48 placings of 6 pairs of endings, and has a work of separation of 2.69 J/m² for this one", "LaAlO₃ ends, before relaxing and in one cell of its face, in O₂, La₂Al₂O₂ at 1.4 Å, O₄ at 2.7 Å (the cut goes through a plane of O₄, and leaves it partly filled, with O₂)", "NbIr₃ ends, before relaxing and in one cell of its face, in NbIr, Ir₂ at 1.4 Å, NbIr at 2.7 Å"], "other_endings": ["in the same DFT with LaAlO₃ ending in O₂, La₂Al₂O₂ at 1.3 Å, O₄ at 2.6 Å (the cut goes through a plane of O₄, and leaves it partly filled, with O₂), which ranks 0.20 J/m² behind: electron barrier 1.45 eV, hole barrier 3.79 eV, dipole +0.17 eV and work of separation 2.15 J/m², with a bare ionisation energy of 7.55 eV for LaAlO₃ and Nb–O nearest across (its joined cell's furthest atom, of O, moved 0.21 Å)", "in the same DFT with LaAlO₃ ending in another arrangement of the same planes, which ranks 0.27 J/m² behind: electron barrier 1.40 eV, hole barrier 3.84 eV, dipole +0.11 eV and work of separation 2.18 J/m², with a bare ionisation energy of 7.66 eV for LaAlO₃ and Nb–O nearest across (its joined cell's furthest atom, of O, moved 0.31 Å)"], "bonding": "shortest distance across 1.95 Å (Nb–O, the film's atom first); contacts within 1.17 times their covalent radii and 0.7 Å of both atoms' shortest: Nb–O 4.9 per nm² at 1.95–1.96 Å, Ir–La 12.4 per nm² at 3.47–3.76 Å", "structure": {"cell_A": [[5.35, 0.0, 0.0], [0.0, 7.558, 0.0], [0.0, 0.0, 46.08]], "symbols": "O O La La Al Al O O O O O O La La Al Al O O O O O O La La Al Al O O O O O O La La Al Al O O O O O O La La Al Al O O O O O O La La Al Al O O O O O O La La Al Al O O O O Ir Ir Nb Ir Ir Ir Nb Ir Ir Ir Nb Ir Ir Ir Nb Ir Ir Ir Nb Ir Ir Ir Nb Ir Ir Ir Nb Ir Ir Ir Nb Ir Ir Ir Nb Ir Ir Ir Nb Ir", "substrate_atoms": 70, "positions_from_the_learned_potential_A": [[4.33, 3.74, 6.83], [4.32, 7.54, 6.87], [5.27, 5.64, 7.79], [5.29, 1.87, 7.83], [2.84, 3.74, 7.92], [2.82, 7.55, 7.94], [2.6, 5.64, 7.79], [2.48, 1.87, 7.74], [1.25, 7.49, 9.02], [3.93, 3.67, 9.34], [1.31, 3.79, 9.09], [3.87, 0.05, 9.41], [2.65, 1.88, 10.58], [2.65, 5.63, 10.53], [0.01, 7.54, 10.53], [5.34, 3.75, 10.53], [0.13, 1.86, 10.55], [5.26, 5.65, 10.51], [4.01, 3.67, 11.89], [1.43, 7.44, 11.77], [4.12, 0.06, 12.0], [1.33, 3.85, 11.88], [5.35, 5.65, 13.21], [5.35, 1.87, 13.21], [2.67, 3.76, 13.21], [2.67, 7.54, 13.21], [2.83, 5.65, 13.21], [2.52, 1.87, 13.21], [1.26, 7.43, 14.47], [4.09, 3.65, 14.47], [1.41, 3.87, 14.62], [3.94, 0.09, 14.62], [2.67, 1.88, 15.88], [2.67, 5.65, 15.88], [5.35, 7.54, 15.88], [5.35, 3.76, 15.88], [0.15, 1.88, 15.88], [5.2, 5.65, 15.88], [3.94, 3.66, 17.14], [1.41, 7.44, 17.14], [4.09, 0.1, 17.29], [1.26, 3.87, 17.29], [5.35, 5.66, 18.55], [5.35, 1.88, 18.55], [2.67, 3.77, 18.55], [2.67, 7.55, 18.55], [2.83, 5.66, 18.55], [2.52, 1.88, 18.55], [1.34, 7.48, 19.92], [4.11, 3.67, 19.77], [1.43, 3.85, 20.01], [4.02, 0.09, 19.87], [2.68, 1.88, 21.14], [2.68, 5.68, 21.2], [5.31, 7.54, 21.24], [5.32, 3.79, 21.24], [0.12, 1.89, 21.28], [5.25, 5.66, 21.19], [3.81, 3.72, 22.34], [1.16, 7.46, 22.77], [3.87, 0.06, 22.4], [1.1, 3.86, 22.82], [0.06, 5.67, 24.18], [0.03, 1.88, 23.92], [2.69, 3.77, 23.76], [2.7, 7.56, 23.77], [2.65, 5.66, 23.85], [2.49, 1.89, 23.78], [4.11, 3.72, 24.9], [4.1, 0.05, 24.93], [2.56, 5.67, 39.25], [5.23, 5.67, 39.25], [3.89, 3.78, 38.06], [1.21, 3.78, 37.93], [5.22, 5.67, 36.57], [2.56, 5.67, 36.57], [1.21, 3.78, 35.21], [3.89, 3.78, 35.18], [2.55, 5.67, 33.8], [5.22, 5.67, 33.8], [3.89, 3.78, 32.4], [1.21, 3.78, 32.4], [5.22, 5.67, 31.03], [2.55, 5.67, 31.01], [1.2, 3.83, 29.61], [3.89, 3.81, 29.62], [2.53, 5.66, 28.08], [5.21, 5.66, 27.94], [3.84, 3.71, 26.83], [1.23, 3.65, 26.88], [2.56, 1.89, 39.25], [5.23, 1.89, 39.25], [3.89, 7.56, 38.06], [1.21, 7.56, 37.93], [5.22, 1.89, 36.57], [2.56, 1.89, 36.57], [1.21, 0.0, 35.21], [3.89, 7.56, 35.18], [2.55, 1.89, 33.8], [5.22, 1.89, 33.8], [3.89, 7.56, 32.4], [1.21, 0.0, 32.4], [5.23, 1.89, 30.99], [2.54, 1.89, 31.0], [1.2, 7.5, 29.61], [3.89, 7.52, 29.63], [2.54, 1.89, 28.3], [5.2, 1.89, 28.23], [3.83, 0.06, 26.85], [1.23, 0.12, 26.88]], "relaxed_positions_A": [[4.33, 3.74, 6.83], [4.32, 7.54, 6.87], [5.27, 5.64, 7.79], [5.29, 1.87, 7.83], [2.84, 3.74, 7.92], [2.82, 7.55, 7.94], [2.6, 5.64, 7.79], [2.48, 1.87, 7.74], [1.25, 7.49, 9.02], [3.93, 3.67, 9.34], [1.31, 3.79, 9.09], [3.87, 0.05, 9.41], [2.65, 1.88, 10.58], [2.65, 5.63, 10.53], [0.01, 7.54, 10.53], [5.34, 3.75, 10.53], [0.13, 1.86, 10.55], [5.26, 5.65, 10.51], [4.01, 3.67, 11.89], [1.43, 7.44, 11.77], [4.12, 0.06, 12.0], [1.33, 3.85, 11.88], [5.35, 5.65, 13.21], [5.35, 1.87, 13.21], [2.67, 3.76, 13.21], [2.67, 7.54, 13.21], [2.83, 5.65, 13.21], [2.52, 1.87, 13.21], [1.26, 7.43, 14.47], [4.09, 3.65, 14.47], [1.41, 3.87, 14.62], [3.94, 0.09, 14.62], [2.67, 1.88, 15.88], [2.67, 5.65, 15.88], [5.35, 7.54, 15.88], [5.35, 3.76, 15.88], [0.15, 1.88, 15.88], [5.2, 5.65, 15.88], [3.94, 3.66, 17.14], [1.41, 7.44, 17.14], [4.09, 0.1, 17.29], [1.26, 3.87, 17.29], [5.35, 5.66, 18.55], [5.35, 1.88, 18.55], [2.67, 3.77, 18.55], [2.67, 7.55, 18.55], [2.83, 5.66, 18.55], [2.52, 1.88, 18.55], [1.34, 7.46, 19.91], [4.12, 3.65, 19.77], [1.44, 3.87, 20.01], [4.01, 0.12, 19.87], [2.67, 1.88, 21.15], [2.67, 5.68, 21.26], [5.31, 7.53, 21.24], [5.33, 3.8, 21.24], [0.17, 1.89, 21.27], [5.2, 5.66, 21.17], [3.84, 3.67, 22.36], [1.19, 7.42, 22.74], [3.9, 0.12, 22.43], [1.14, 3.92, 22.81], [0.11, 5.68, 24.27], [0.02, 1.88, 23.85], [2.72, 3.77, 23.78], [2.73, 7.56, 23.8], [2.73, 5.67, 23.85], [2.45, 1.89, 23.79], [4.12, 3.69, 24.93], [4.12, 0.1, 24.96], [2.55, 5.68, 39.3], [5.22, 5.67, 39.29], [3.88, 3.79, 38.1], [1.21, 3.79, 37.97], [5.21, 5.68, 36.61], [2.55, 5.68, 36.61], [1.2, 3.79, 35.25], [3.88, 3.79, 35.22], [2.54, 5.68, 33.84], [5.22, 5.68, 33.84], [3.88, 3.79, 32.44], [1.2, 3.79, 32.44], [5.21, 5.68, 31.07], [2.55, 5.68, 31.06], [1.2, 3.82, 29.66], [3.88, 3.82, 29.66], [2.52, 5.68, 28.12], [5.19, 5.68, 28.0], [3.84, 3.74, 26.87], [1.22, 3.71, 26.91], [2.55, 1.9, 39.3], [5.22, 1.9, 39.29], [3.88, 7.57, 38.1], [1.21, 7.57, 37.97], [5.21, 1.9, 36.61], [2.55, 1.9, 36.61], [1.2, 0.01, 35.25], [3.88, 7.57, 35.22], [2.54, 1.9, 33.84], [5.22, 1.9, 33.84], [3.88, 7.57, 32.44], [1.2, 0.01, 32.44], [5.21, 1.9, 31.04], [2.54, 1.9, 31.04], [1.2, 7.53, 29.65], [3.88, 7.54, 29.66], [2.53, 1.9, 28.27], [5.2, 1.9, 28.23], [3.84, 0.05, 26.88], [1.22, 0.09, 26.9]], "largest_force_eV_per_A": 0.077}, "notes_on_the_results": {"warnings": ["LaAlO₃'s bare levels, and so the dipole, are those of its partly filled plane, and may be far from a real surface's. So may the line-up, where the crystals hardly bond."]}, "run_times": ["structure search with the learned potential PET-MAD and D3 (110 atoms): 297 s on 16 vCPUs (AMD EPYC).", "r²SCAN+rVV10 potentials and edges of a bulk crystal in our DFT code (10 atoms): 9 s on 16 vCPUs (Intel Xeon).", "HSE06 band edges of a bulk crystal in our DFT code (10 atoms): 6 s on 16 vCPUs (AMD EPYC).", "r²SCAN+rVV10 relaxation of a slab in our DFT code, 7 runs (40 to 110 atoms): 32 to 570 s each on 16 vCPUs (AMD EPYC, Intel Xeon).", "r²SCAN+rVV10 single point of a slab in our DFT code, 7 runs (40 to 110 atoms): 28 to 262 s each on 16 vCPUs (AMD EPYC, Intel Xeon)."]}